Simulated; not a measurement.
{"formula": "Ac2Ni2Se", "space_group": "R-3m", "property": "Bader charges", "method": {"name": "r²SCAN+rVV10, with Bader's analysis of the density", "program": "our DFT code", "known_error": "In our tests on over 100 crystals, our DFT code's and VASP's mean charges of an element differed by 0.01 e in the median, and by about 0.3 e at most, in perchlorates, where our DFT code's match a calculation with all the electrons."}, "notes": ["A Bader charge is not an oxidation state: in a salt it's usually smaller, and in an alloy it also counts how the atoms share the space.", "Our own script averages the atoms' charges, and gives any maximum of the density on a bond between two like atoms of a non-metal or metalloid to those atoms.", "Electrons between the atoms, as in an electride, count as an atom's unless the density has a maximum there.", "The values leave out spin–orbit coupling."], "caution": "The crystal's structure or ground state is in some doubt; see the notes after the results.", "values": {"mean_charges_e": {"Ac": 1.64, "Ni": -0.92, "Se": -1.44}, "mean_basin_volumes_Å3": {"Ac": 26.2, "Ni": 19.4, "Se": 34.3}}, "structure": {"cell": {"a": 4.18, "c": 24.891}, "sites": [["Ac", "6c", 0, 0, 0.4189], ["Ni", "6c", 0, 0, 0.1679], ["Se", "3a", 0, 0, 0]], "relaxed_in": "r²SCAN+rVV10", "starting_structure": "a guess, made by putting other elements into another crystal's structure, and relaxing or resizing it with learned potentials"}, "ground_state": {"method": "r²SCAN+rVV10", "program": "our DFT code", "energy_above_hull_meV_per_atom": 0, "magnetic_order": "ferromagnetic", "kind_of_order_is_decided_in_this_method": false}, "notes_on_the_results": {"notes": ["The remaining notes are on the crystal's structure and ground state.", "The magnetic order is undecided, since the lowest states are too close to rank with confidence. DFT often gives a metal weak moments that the real one lacks, so this one's may not be real."]}, "run_times": {"this_property": ["Our DFT code, r²SCAN+rVV10 single point with Bader charges (5 atoms, 722 k-points, spin-polarised): 3.6 min on 4 vCPUs (Intel Xeon)."]}}